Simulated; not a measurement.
{"property": "nucleation of a metal on a surface: a small cluster, flat against heaped", "metal": "Cu", "atoms": 6, "substrate": "monolayer MoSe₂", "series": ["Cu clusters on monolayer MoSe₂, by the number of atoms", "Clusters of 6 atoms on monolayer MoSe₂, by the metal", "Clusters of 6 Cu atoms, by the substrate"], "slab": "It's one free-standing layer. Its cell has 48 atoms.", "method": "Plane-wave PAW DFT, with a dipole correction, a 2×2 k-mesh and 0.03 eV of Gaussian smearing, from which the energies are extrapolated to none. r²SCAN+rVV10 (cutoff 450 eV) chose the structures. PBEsol (420 eV) and rev-vdW-DF2 (420 eV) relaxed those again wherever they give a value, with no wider search. Each of these has its own lattice constant. HSE06+D3(BJ) (420 eV) gives single points on r²SCAN+rVV10's structures. In the DFT code each final energy had a search for lower electronic states with collinear spins, which doesn't try every magnetic order. There is no spin–orbit, zero-point or thermal term, and no vibrations were calculated. The free atom is in each method's lowest state, which needn't be the real atom's.", "search": "The learned potentials PET-MAD-S v1.6.0 and PET-OMat-S v1.0.0 (with D3) and a third one relaxed 570 random, grown and altered starts, and any that split or came within 4.3 Å of its periodic image was dropped. r²SCAN+rVV10 at 450 eV on a 1×1 k-mesh shifted off Γ began to relax 19 of their low structures, and went on with 5, of which 3 had the full settings. A potential also chose some of the relaxations' steps, but every structure here ends on DFT's own forces (at most 0.06 eV/Å, or 0.08 in the other relaxed methods).", "definitions": "A cluster is heaped if an atom sits on top of others, or stands over 1.2 Å above one and clearly further from the slab, so an upright one counts. Any other is called flat, and can be tilted, puckered or even three-dimensional. Either may be a saddle. One under which a bond of the slab has parted counts apart, as reacted. Reactions, alloying and defects weren't searched for. But for their difference, the energies are of the lower of flat and heaped, and a positive binding is a gain.", "known_errors": "This method missed our own marks against measurements. In r²SCAN+rVV10, dimers' binding on metals had a median error of 47% (0.09 eV; always guessing the measured median gives 34%), too strong in 6 of 14, with the right sign in 10 of 11 changes over 0.1 eV. Lone atoms' binding, nearly all on metals, had a median error of 26% (0.53 eV; always guessing the measured median gives 15%), too strong in 21 of 26, with the right sign in 48 of 62 changes over 0.1 eV. Whether the flat cluster of six is the lower gave the observed wetting in 50 of 59 pairs, and wrongly said 'wets' in 9 and 'does not wet' in 0, while guessing that metals alone are wetted gets 50. No nitride, silica or passivated face was among these. A search of twice the effort from another seed, on 25 random pairs of this sort, ended over 0.1 eV lower for 8 of 129 structures and as much higher for 1 (by at most 1.2 eV, or 11% of that one's binding against free atoms). It found 6 forms that the first hadn't, and missed 3. With a denser mesh (and a metal one layer thicker) or a wider sheet, the binding per atom of 12 clusters of four against free atoms moved by at most 0.09 eV (2%). Heaped less flat moved by at most 0.11 eV (10% of its mean size), but for one case whose new search missed the lowest heap, by 2.0 eV.", "energies_eV": {"heaped less flat, for the whole cluster (positive if flat is lower)": {"r²SCAN+rVV10": -0.23, "PBEsol": -0.27, "rev-vdW-DF2": -0.15, "HSE06+D3(BJ)": -0.17}, "binding per atom, against lone adatoms": {"r²SCAN+rVV10": 1.0, "PBEsol": 1.01, "rev-vdW-DF2": 1.04, "HSE06+D3(BJ)": 0.9}, "binding of the last atom, against a lone adatom": {"r²SCAN+rVV10": 1.89, "PBEsol": 1.96, "rev-vdW-DF2": 1.82}, "energy per atom over the bulk metal": {"r²SCAN+rVV10": 1.52, "PBEsol": 1.44, "rev-vdW-DF2": 1.31}, "binding per atom, against free atoms": {"r²SCAN+rVV10": 2.62, "PBEsol": 2.64, "rev-vdW-DF2": 2.29, "HSE06+D3(BJ)": 2.28}, "binding against two clusters, of 4 and 2 atoms": {"r²SCAN+rVV10": 2.55, "PBEsol": 2.55, "rev-vdW-DF2": 2.2, "HSE06+D3(BJ)": 2.3}, "binding against two clusters, of 3 and 3 atoms": {"r²SCAN+rVV10": 2.68, "PBEsol": 2.68, "rev-vdW-DF2": 2.46}}, "agreement_on_the_sign": {"heaped less flat, for the whole cluster (positive if flat is lower)": "all 4 methods agree", "binding per atom, against lone adatoms": "all 4 methods agree"}, "structures_in_r²SCAN+rVV10": {"surface_cell_ang": [[13.22, 0.0], [6.61, 11.44]], "flat": {"shape": "planar", "raised_atoms": 0, "distances_between_neighbours_ang": [2.35, 2.35, 2.36, 2.36, 2.36, 2.36, 2.36, 2.36, 2.36], "each_atom's_nearest_in_the_slab_ang": ["Se 2.48", "Se 2.50", "Se 2.49", "Se 2.37", "Se 2.37", "Se 2.37"], "heights_over_the_clean_slab's_highest_atom_but_H_ang": [2.45, 2.46, 2.45, 2.07, 2.07, 2.08], "largest_move_of_a_slab_atom_but_H_ang": 0.04, "bader_charge_e": 0.47, "atoms'_Hirshfeld_moments_muB": [0.0, 0.0, 0.0, 0.0, 0.0, 0.0], "moment_of_the_cell_muB": 0.0, "highest_filled_and_lowest_empty_level_on_the_mesh_from_the_vacuum_eV": [-5.02, -4.02], "binding_within_the_cluster_lifted_off_and_frozen_eV": 12.25, "binding_of_that_frozen_cluster_to_the_slab_eV": 3.23, "distance_to_its_periodic_image_ang": 8.6, "atoms_from_its_middle_ang": ["Cu 1.18 -0.68 0.18", "Cu -1.18 -0.68 0.20", "Cu 0.00 1.36 0.19", "Cu 0.00 -2.68 -0.19", "Cu -2.32 1.34 -0.19", "Cu 2.33 1.34 -0.19"], "nearest_slab_atoms_ang": ["Se -3.31 1.91 -2.27", "Se 0.00 -3.82 -2.27", "Se 3.31 1.91 -2.27", "Se 1.67 -0.96 -2.24", "Se 0.00 1.93 -2.24", "Se -1.67 -0.96 -2.24"]}, "heaped": {"shape": "three-dimensional", "raised_atoms": 1, "distances_between_neighbours_ang": [2.34, 2.34, 2.35, 2.35, 2.38, 2.39, 2.41, 2.41, 2.49, 2.49], "each_atom's_nearest_in_the_slab_ang": ["Se 2.38", "Se 2.54, Se 2.64, Se 2.67", "Se 2.43", "Se 2.38", "Se 3.19", "Se 2.43"], "heights_over_the_clean_slab's_highest_atom_but_H_ang": [2.17, 1.78, 2.06, 2.17, 3.15, 2.07], "largest_move_of_a_slab_atom_but_H_ang": 0.06, "bader_charge_e": 0.55, "atoms'_Hirshfeld_moments_muB": [0.0, 0.0, 0.0, 0.0, 0.0, 0.0], "moment_of_the_cell_muB": 0.0, "highest_filled_and_lowest_empty_level_on_the_mesh_from_the_vacuum_eV": [-4.88, -4.06], "binding_within_the_cluster_lifted_off_and_frozen_eV": 12.21, "binding_of_that_frozen_cluster_to_the_slab_eV": 3.5, "distance_to_its_periodic_image_ang": 9.2, "atoms_from_its_middle_ang": ["Cu 1.19 -1.68 -0.06", "Cu 0.02 2.04 -0.45", "Cu -2.01 0.61 -0.18", "Cu -1.21 -1.67 -0.06", "Cu 0.00 0.10 0.92", "Cu 2.01 0.59 -0.17"], "nearest_slab_atoms_ang": ["Se 1.65 -2.53 -2.23", "Se -1.67 -2.53 -2.23", "Se 3.27 0.33 -2.22", "Se -3.29 0.33 -2.22", "Se -0.01 0.27 -2.27", "Se 1.63 3.19 -2.20", "Se -1.65 3.19 -2.20"]}}, "states_in_HSE06+D3(BJ)": {"flat": {"moment_of_the_cell_muB": 0.0, "highest_filled_and_lowest_empty_level_on_the_mesh_from_the_vacuum_eV": [-5.05, -3.78]}, "heaped": {"moment_of_the_cell_muB": 0.0, "highest_filled_and_lowest_empty_level_on_the_mesh_from_the_vacuum_eV": [-4.86, -3.81]}, "clean slab": {"band_edges_from_the_vacuum_on_a_3x3_mesh_through_Gamma_eV": [-5.72, -3.81]}, "D3's_part_of_heaped_less_flat_which_can_jump_with_coordination_eV": -0.04}, "lone_adatom": {"binding_against_the_free_atom_eV": {"r²SCAN+rVV10": 1.62, "PBEsol": 1.63, "rev-vdW-DF2": 1.25, "HSE06+D3(BJ)": 1.38}, "in_r²SCAN+rVV10": {"each_atom's_nearest_in_the_slab_ang": ["Se 2.34, Se 2.34, Se 2.34"], "heights_over_the_clean_slab's_highest_atom_but_H_ang": [1.27], "largest_move_of_a_slab_atom_but_H_ang": 0.1, "bader_charge_e": 0.3, "atoms'_Hirshfeld_moments_muB": [0.3], "moment_of_the_cell_muB": 1.0, "highest_filled_and_lowest_empty_level_on_the_mesh_from_the_vacuum_eV": [-4.26, -3.81]}}, "free_atom's_unpaired_electrons": {"r²SCAN+rVV10": 1.0, "PBEsol": 1.0, "rev-vdW-DF2": 1.0, "HSE06+D3(BJ)": 1.0}, "bulk_metal_cohesive_energy_eV": {"r²SCAN+rVV10": 4.14, "PBEsol": 4.08, "rev-vdW-DF2": 3.6}, "clean_slab_in_r²SCAN+rVV10": {"band_edges_from_the_vacuum_on_a_3x3_mesh_through_Gamma_eV": [-5.58, -4.01]}, "other_runs": "Those of the lone adatom, the clean slab and the other references are in this pair's record of two atoms, and each smaller cluster's in its own.", "run_times": ["relaxations with a learned potential, and not DFT, 5 runs (54 atoms): 1 to 26 s each on one shared H100.", "search for a cluster's structures on the learned potential PET-MAD-S v1.6.0 (54 atoms): 382 s on 8 vCPUs (AMD EPYC).", "search for a cluster's structures on the learned potential PET-OMat-S v1.0.0 (54 atoms): 351 s on 8 vCPUs (AMD EPYC).", "r²SCAN+rVV10 points of a first look at a cluster, in the DFT code, 8 runs (54 atoms): 110 to 360 s each on 8 vCPUs (AMD EPYC, Intel Xeon).", "r²SCAN+rVV10 points of a first look at a cluster (first steps chosen on PET-MAD-S v1.6.0, corrected to them), in the DFT code, 6 runs (54 atoms): 112 to 365 s each on 8 vCPUs (AMD EPYC, AMD EPYC 9755, Intel Xeon).", "r²SCAN+rVV10 points of a first look at a cluster (first steps chosen on PET-OMat-S v1.0.0, corrected to them), in the DFT code, 5 runs (54 atoms): 134 to 439 s each on 8 vCPUs (AMD EPYC, AMD EPYC 9755, Intel Xeon).", "r²SCAN+rVV10 points that relax a cluster, in the DFT code, 3 runs (54 atoms): 58 to 179 s each on 8 vCPUs (AMD EPYC, Intel Xeon).", "r²SCAN+rVV10 points that relax a cluster (first steps chosen on PET-MAD-S v1.6.0, corrected to them), in the DFT code (54 atoms): 90 s on 8 vCPUs (AMD EPYC).", "r²SCAN+rVV10 points that relax a cluster, with the search for lower states, in the DFT code, 3 runs (54 atoms): 478 to 527 s each on 16 vCPUs (Intel Xeon, Intel Xeon 6975P-C).", "PBEsol points that relax a cluster, with the search for lower states, in the DFT code, 2 runs (54 atoms): 120 to 218 s each on 16 vCPUs (AMD EPYC, Intel Xeon).", "rev-vdW-DF2 points that relax a cluster, with the search for lower states, in the DFT code, 2 runs (54 atoms): 195 to 377 s each on 16 vCPUs (AMD EPYC, Intel Xeon).", "HSE06+D3(BJ) single point of a cluster on its slab, with the search for lower states, in the DFT code, 2 runs (54 atoms): 2,165 to 2,771 s each on 32 vCPUs (AMD EPYC 9755, Intel Xeon).", "r²SCAN+rVV10 single points of a cluster lifted off its slab, with the search for lower states, in the DFT code, 2 runs (6 atoms): 62 to 81 s each on 8 vCPUs (AMD EPYC)."]}